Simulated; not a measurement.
{"series": "Adsorption of Ta(NtBu)(NEt2)3 on metals with adsorbed O", "what_changes": "the metal, with its usual cover of O", "about": "These values are gathered from the members' own records, and the series may have further members that aren't given here. A pair of members is compared in the methods that have both. The methods disagree on it if two put it in opposite orders, each by more than any stated margin, and it's otherwise too close to tell if one is within that margin. Signs are counted likewise. A percentage is null where the mean size is within the margin. Agreement between methods doesn't show that they're right.", "quantities": [{"quantity": "adsorption energy, in eV", "methods_and_checks": ["Plane-wave PAW DFT, with one adsorbate in a periodic slab's cell. A learned potential proposed the poses, r²SCAN+rVV10 relaxed the best, and the other functionals took its lowest structure, which they relaxed again on metals and left as it was elsewhere, so another form may be lower in them. Each value is for the lowest structure found in which the adsorbate stays whole, counted from the clean slab and the free adsorbate, and is negative for binding. A member that reacted in every start, or in effect in its lowest structure, is missing. Reactions weren't searched for and no barrier was calculated, so a member with no remark on a lower product may be only metastable too. Members can also differ in their cell, as each one's coverage shows, and unlike surfaces in their slab's thickness and in how fully they're ended."], "members": [{"member": "Mo(110), with half a layer of O in threefold hollows (2×1)", "note": "0.6 per nm²; Ta bonded to the surface's O at 2.29 Å; its class is unchecked against measurements", "r²SCAN+rVV10": -2.26, "rev-vdW-DF2": -1.69, "vdW-DF2": -0.87}, {"member": "Ru(0001), with a quarter layer of O in hcp hollows (2×2)", "note": "0.6 per nm²; Ta bonded to the surface's O at 2.37 Å; its class is unchecked against measurements", "r²SCAN+rVV10": -2.5, "rev-vdW-DF2": -1.96, "vdW-DF2": -1.45}, {"member": "W(110), with half a layer of O in threefold hollows (2×1)", "note": "0.6 per nm²; Ta bonded to the surface's O at 2.34 Å; its class is unchecked against measurements", "r²SCAN+rVV10": -1.8, "rev-vdW-DF2": -1.27, "vdW-DF2": -0.52}], "agreement": {"margin": 0.05, "all methods": {"on_each_member's_sign": {"agree": 3, "disagree": 0}, "on_each_pair's_order": {"agree": 3, "disagree": 0}}, "rev-vdW-DF2 against r²SCAN+rVV10": {"on_each_member's_sign": {"agree": 3, "disagree": 0}, "on_each_pair's_order": {"agree": 3, "disagree": 0}, "mean_difference": 0.547, "mean_absolute_difference_as_percent_of_the_mean_size": 25.0, "mean_absolute_difference_in_changes_between_members_as_percent_of_their_mean_size": 5.7}, "vdW-DF2 against r²SCAN+rVV10": {"on_each_member's_sign": {"agree": 3, "disagree": 0}, "on_each_pair's_order": {"agree": 3, "disagree": 0}, "mean_difference": 1.24, "mean_absolute_difference_as_percent_of_the_mean_size": 56.7, "mean_absolute_difference_in_changes_between_members_as_percent_of_their_mean_size": 48.6}}}]}